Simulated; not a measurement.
{"title": "Ordered monolayers of R–NH₂ (R = dodecyl) on bare Ta(110)", "method": "Plane-wave PAW DFT in VASP 6.6.1, at 0 K with no vibrations. rev-vdW-DF2 relaxed the structures, and r²SCAN+rVV10, optB88-vdW and BEEF-vdW are single points on those. The three vdW-DFs use VASP's recommended PAW datasets at 500 eV, and r²SCAN+rVV10 harder ones at 600 eV. The single points have real-space projectors, a dipole correction and on a metal a finer mesh of k-points than the relaxations. Smearing is Gaussian, of 0.15 eV on a metal and otherwise 0.03, and energies are extrapolated to none. At each density, rigid molecules with extended chains were packed from random starts, the learned potential PET-MAD-S with D3 relaxed and varied the best of those, and DFT relaxed the lowest few. The free molecule is the lowest of up to four conformers, with its chain extended.", "known_errors": "This kind of calculation missed our marks against measured monolayers, each of which was compared at its measured density, or else at the one with the lowest energy per molecule. For 33 layers the change of work function was off by 0.5 to 0.6 eV (69 to 87%, by the functional), mostly too negative, which is about as poor as guessing one value. Only 8 of those were measured from a clean face, and there rev-vdW-DF2 was off by 0.4 eV (56%). The tilts of 22 were off by 23° (109%), mostly too large. The thicknesses of 13 were off by 18%, and the densities of 18 by 19%, both mostly too small. The energies are unchecked. A second, harder search of 55 random layers found a packing over 0.1 eV lower for 3 of them, by up to 0.3 eV (16%). It moved their changes of work function, which depend strongly on the packing, by about 0.14 eV (12%) on average, and by up to 1.6 eV. Finer k-points moved 16 layers' energies by at most 0.02 eV (0.3% on average). The layer is a perfect crystal with at most three molecules in its cell, on a flat face. So small a cell can space the heads unevenly, which overstates a layer's crowding. A real layer has disordered chains, domains and pinholes, and may rebuild the face, as thiolates do on Cu, Ag and Au by binding adatoms. The search started from the stated form of the head, with acidic protons free to move, so another form may be lower. No barrier to forming the layer, or to its falling apart, was calculated. The energies leave out the entropy that a gas loses on binding, and any solvent, so they don't by themselves say which density forms. ", "face": {"name": "bare Ta(110)", "made": "The slab was cut from the bulk crystal, with 4 atomic layers. The lowest 2 are held at the bulk's places. It keeps the lattice constants of r²SCAN+rVV10, and was relaxed again in each layer's own cell."}, "molecule": {"formula": "C₁₂H₂₇N", "smiles": "NCCCCCCCCCCCC", "R": "dodecyl"}, "equation": "R–NH₂ → RNH₂*", "notation": "* marks what is on the face, and a negative energy is downhill from the clean face and the gas. A tilt is from the face's normal, and the thickness runs from the clean face's highest atom to each molecule's highest, both other than H, and is averaged over the cell's molecules. The change of work function is that of the vacuum level over the face, against that under the slab.", "layers": [{"molecules_per_nm²": 5.21, "area_per_molecule_Å²": 19.2, "molecules_in_the_cell": 2, "k_points": "5×9", "energy_of_the_equation_per_molecule_eV": {"rev-vdW-DF2": -1.84, "r²SCAN+rVV10": -1.93, "optB88-vdW": -2.27, "BEEF-vdW": -1.39}, "energy_per_area_in_rev-vdW-DF2_eV_per_nm²": -9.6, "change_of_work_function_eV": {"rev-vdW-DF2": -3.04, "r²SCAN+rVV10": -3.25, "optB88-vdW": -3.04, "BEEF-vdW": -3.04}, "work_function_of_the_clean_slab_eV": {"rev-vdW-DF2": 5.02, "r²SCAN+rVV10": 5.0, "optB88-vdW": 4.99, "BEEF-vdW": 5.01}, "tilt_of_each_tail_degrees": [24, 24], "thickness_Å": 16.5, "gauche_bonds_within_the_cell's_tails": 0, "each_molecule's_bonds_to_the_face_Å": ["N–Ta 2.34", "N–Ta 2.37"], "packings_relaxed_with_the_potential": 80, "DFT's_other_packings_above_it_eV_per_molecule": [0.0, 0.04]}, {"molecules_per_nm²": 4.35, "area_per_molecule_Å²": 23.0, "molecules_in_the_cell": 1, "k_points": "8×10", "energy_of_the_equation_per_molecule_eV": {"rev-vdW-DF2": -1.9, "r²SCAN+rVV10": -1.97, "optB88-vdW": -2.29, "BEEF-vdW": -1.58}, "energy_per_area_in_rev-vdW-DF2_eV_per_nm²": -8.3, "change_of_work_function_eV": {"rev-vdW-DF2": -2.82, "r²SCAN+rVV10": -3.04, "optB88-vdW": -2.83, "BEEF-vdW": -2.81}, "work_function_of_the_clean_slab_eV": {"rev-vdW-DF2": 4.98, "r²SCAN+rVV10": 5.01, "optB88-vdW": 4.99, "BEEF-vdW": 5.01}, "tilt_of_each_tail_degrees": [35], "thickness_Å": 15.2, "gauche_bonds_within_the_cell's_tails": 0, "each_molecule's_bonds_to_the_face_Å": ["N–Ta 2.34"], "packings_relaxed_with_the_potential": 64, "DFT's_other_packings_above_it_eV_per_molecule": [0.06, 0.09]}, {"molecules_per_nm²": 3.72, "area_per_molecule_Å²": 26.8, "molecules_in_the_cell": 2, "k_points": "4×8", "energy_of_the_equation_per_molecule_eV": {"rev-vdW-DF2": -1.98, "r²SCAN+rVV10": -2.09, "optB88-vdW": -2.38, "BEEF-vdW": -1.51}, "energy_per_area_in_rev-vdW-DF2_eV_per_nm²": -7.4, "change_of_work_function_eV": {"rev-vdW-DF2": -2.57, "r²SCAN+rVV10": -2.73, "optB88-vdW": -2.58, "BEEF-vdW": -2.56}, "work_function_of_the_clean_slab_eV": {"rev-vdW-DF2": 5.06, "r²SCAN+rVV10": 5.01, "optB88-vdW": 4.99, "BEEF-vdW": 5.01}, "tilt_of_each_tail_degrees": [49, 50], "thickness_Å": 12.3, "gauche_bonds_within_the_cell's_tails": 0, "each_molecule's_bonds_to_the_face_Å": ["N–Ta 2.34", "N–Ta 2.31"], "packings_relaxed_with_the_potential": 78, "DFT's_other_packings_above_it_eV_per_molecule": [0.06, 0.12]}], "between_the_densities": {"molecules_per_nm²_with_the_lowest_energy_per_molecule": {"rev-vdW-DF2": 3.72, "r²SCAN+rVV10": 3.72, "optB88-vdW": 3.72, "BEEF-vdW": 4.35}, "one_density_is_within_0.05_eV_of_the_lowest_in_every_method": false, "energy_of_each_added_molecule_eV": {"from 3.72 to 4.35 per nm²": {"rev-vdW-DF2": -1.4, "r²SCAN+rVV10": -1.3, "optB88-vdW": -1.7, "BEEF-vdW": -2.0}, "from 4.35 to 5.21 per nm²": {"rev-vdW-DF2": -1.6, "r²SCAN+rVV10": -1.7, "optB88-vdW": -2.2, "BEEF-vdW": -0.4}}, "note": "An added molecule's energy is a small difference between two layers, which magnifies their errors several times."}, "structure_of_one_layer": {"molecules_per_nm²": 4.35, "cell_Å": [[4.754, 2.689, 0.0], [-3.803, 2.689, 0.0], [0.0, 0.0, 42.0]], "atoms_Å": ["Ta 0.95 1.34 1.00 held", "Ta 1.90 2.69 3.33 held", "Ta -1.90 1.35 5.67", "Ta -0.94 2.69 8.12", "Ta 0.00 4.03 1.00 held", "Ta 0.00 0.00 3.33 held", "Ta 0.95 1.35 5.66", "Ta 1.89 2.71 7.87", "Ta -1.90 1.34 1.00 held", "Ta -0.95 2.69 3.33 held", "Ta -0.01 4.02 5.66", "Ta -0.02 -0.01 7.85", "N -1.13 2.69 10.45", "C -1.07 3.94 11.23", "C -1.51 3.84 12.68", "C -1.49 5.22 13.35", "C -1.99 5.22 14.80", "C -2.00 6.61 15.42", "C -2.50 6.63 16.87", "C -2.51 8.03 17.49", "C -3.01 8.05 18.93", "C -3.01 9.44 19.55", "C -3.50 9.47 21.00", "C -3.47 10.86 21.63", "C -3.96 10.88 23.07", "H -2.06 2.24 10.54", "H -0.44 2.00 10.77", "H -0.03 4.33 11.14", "H -1.70 4.68 10.69", "H -2.54 3.42 12.73", "H -0.86 3.14 13.24", "H -0.46 5.63 13.32", "H -2.11 5.92 12.75", "H -3.01 4.79 14.83", "H -1.36 4.54 15.41", "H -2.63 7.29 14.81", "H -0.98 7.04 15.38", "H -1.87 5.96 17.48", "H -3.52 6.20 16.91", "H -1.49 8.46 17.44", "H -3.14 8.70 16.87", "H -2.37 7.37 19.54", "H -4.03 7.62 18.98", "H -1.99 9.87 19.51", "H -3.64 10.12 18.94", "H -2.88 8.78 21.61", "H -4.53 9.06 21.05", "H -2.44 11.26 21.58", "H -4.09 11.55 21.01", "H -3.33 10.25 23.71", "H -3.95 11.90 23.50", "H -4.99 10.50 23.15"]}, "run_times": ["rev-vdW-DF2 relaxation of a molecule in VASP, with the learned potential PET-MAD-S choosing the steps, 2 runs (40 atoms): 335 to 375 s each on 32 vCPUs (AMD EPYC).", "single points of a molecule in VASP, in rev-vdW-DF2, optB88-vdW, BEEF-vdW (40 atoms): 439 s on 32 vCPUs (AMD EPYC).", "single points of a molecule in VASP, in r²SCAN+rVV10 (40 atoms): 391 s on 32 vCPUs (AMD EPYC).", "search over packings with the learned potential PET-MAD-S and D3, 2 runs (100 to 108 atoms): 470 to 618 s each on 32 vCPUs (AMD EPYC, Intel Xeon).", "rev-vdW-DF2 relaxation in VASP, with the learned potential PET-MAD-S choosing the steps, 10 runs (52 to 108 atoms): 1,468 to 6,090 s each on 32 vCPUs (AMD EPYC, Intel Xeon).", "rev-vdW-DF2 relaxation in VASP, with the learned potential PET-MAD-S choosing the steps, 9 runs (12 to 28 atoms): 560 to 1,969 s each on 16 vCPUs (AMD EPYC, Intel Xeon).", "single points in VASP, in rev-vdW-DF2, optB88-vdW, BEEF-vdW, 6 runs (52 to 108 atoms): 1,697 to 4,011 s each on 32 vCPUs (AMD EPYC, Intel Xeon).", "single points in VASP, in rev-vdW-DF2, optB88-vdW, BEEF-vdW, 6 runs (12 to 28 atoms): 1,809 to 4,539 s each on 16 vCPUs (AMD EPYC, Intel Xeon).", "single points in VASP, in r²SCAN+rVV10, 6 runs (12 to 108 atoms): 2,845 to 9,409 s each on 32 vCPUs (AMD EPYC, Intel Xeon).", "single points in VASP, in rev-vdW-DF2, with spin, 3 runs (52 to 108 atoms): 605 to 1,903 s each on 32 vCPUs (AMD EPYC).", "search over packings with the learned potential PET-MAD-S and D3 (52 atoms): 218 s on 16 vCPUs (Intel Xeon)."]}